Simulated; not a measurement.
{"formula": "Ra3Y4O9", "space_group": "R32", "property": "band gap", "method": {"name": "HSE06, without phonons or spin–orbit coupling, but for the values that name the coupling", "program": "dft", "known_error": "In our tests on crystals other than halides to which it gave 4 to 6 eV, HSE06 missed 14 measured band gaps by 0.4 eV on average, nearly always too narrow, and 28 edges of absorption by as much, either way."}, "notes": ["The change that spin–orbit coupling makes to the gap is from HSE06 made self-consistent with it.", "Coordinates of k are in the reciprocal axes of the conventional cell.", "The remaining notes are on the crystal's structure and ground state.", "Nearly all the compounds of Ra from which the hull is built are copies of like elements' compounds, so a missing competing phase is likelier than usual."], "values": {"band_gap_eV": 4.38, "gap_type": "indirect, but nearly direct", "valence_top_at": "zone-boundary point k = (0, 0, 1.5)", "conduction_bottom_at": "Γ", "least_direct_gap_eV": 4.4, "least_direct_gap_at": "Γ", "band_gap_with_spin_orbit_eV": 4.38, "least_direct_gap_with_spin_orbit_eV": 4.4}, "structure": {"cell": {"a": 6.162, "c": 25.576}, "sites": [["Ra", "3a", 0, 0, 0], ["Ra", "6c", 0, 0, 0.4188], ["Y", "6c", 0, 0, 0.1571], ["Y", "6c", 0, 0, 0.2817], ["O", "9d", 0.5406, 0, 0], ["O", "18f", 0.0128, 0.4714, 0.4437]], "relaxed_in": "r²SCAN", "starting_structure": "a guess, made by putting other elements into another crystal's structure, with its cell estimated from like compounds, by learned potentials and a fit to DFT's volumes"}, "ground_state": {"method": "r²SCAN", "program": "dft", "energy_above_hull_meV_per_atom": 0, "band_gap_eV": 3.58, "band_gap_with_spin_orbit_eV": 3.58, "magnetic_order": "none"}, "run_times": {"this_property": ["HSE06 single point with band energies, 2 runs (16 atoms): 20 s (16 k-points, bands at 1 k-point) and 74 s (25 k-points, bands at 5 k-points) on 16 vCPUs (Intel Xeon).", "HSE06+SOC single point with band energies (16 atoms, 16 k-points, bands at 1 k-point): 7.0 min on 32 vCPUs (Intel Xeon).", "Together these used 4.2 vCPU-hours."]}}